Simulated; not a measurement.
{"title": "The binding of H–O pairs in NiSi", "host": {"structure": "MnP type", "space_group": "Pnma (62)", "sites_in_the_supercell": 96, "its_shortest_side_Å": 11.1}, "method": "Plane-wave PAW DFT in VASP 6.6.1, at 0 K and with no zero-point energy, in one periodic supercell of the ideal crystal. The learned potential PET-MAD proposed starts, and r²SCAN relaxed them. PBEsol and RPBE are single points on those structures, scaled to each one's own volume, and might themselves prefer others. All three share r²SCAN's corrections for a denser k-mesh and for elastic images. Relaxations were at a fixed lattice, at 420 eV on a 3×3×3 Γ-centred mesh. The pairs' began shaken, and any symmetry that they nearly ended with was then made exact. The guests' values are from final single points at 500 eV, on a 4×4×4 shifted mesh, with Gaussian smearing of 0.2 eV extrapolated to none. The denser mesh is 6×6×6 shifted, with r²SCAN's density held, so VASP warns of its stress and forces, which aren't used. The ratios of the host's axes are r²SCAN's in our DFT code, another code. The potential relaxed 47 placings of the pair, and r²SCAN 6 of those: the nearest few, and the potential's lowest. So a lower form, or a bound one further apart, can have been missed. Sites are compared without the correction for images, in the limit where the host is rich in Si, and another composition can favour another site. No run with a guest had spin.", "definitions": "A binding energy is the total energy of the two lone guests' cells, less that of the pair's cell and the perfect one, so it's positive where they attract. It's corrected for each cell's elastic energy with its periodic images, by point dipoles in an anisotropic continuum, from r²SCAN's stresses and stiffness in all three methods. Each guest is on the site that r²SCAN found lowest for it alone, of those listed as tried, and may shift in a pair. Only the lowest place of each sort is given, and another, such as a second kind of void, can lie within 0.03 eV. The host lacks only the atoms that the guests replace. No further vacancy, antisite or third guest takes part, and nothing precipitates, though any of those may lie far lower. Spins are collinear, with no spin–orbit coupling. A relaxation volume is that by which the free crystal would swell, and a moment is that in the atom's own sphere. A guest's neighbours are the host's atoms up to 0.35 Å beyond its nearest. A lone guest's offset of under 0.1 Å from its site may only be left from a shaken start.", "lab_check": "Pairs in compounds haven't been checked against measurements.", "known_errors": "The cell's size is probably the largest error. Going from 108 to 256 atoms moved r²SCAN's binding energy of the closest pair by 0.004 eV (2%) for Al–Al in Cu and 0.005 (10%) for Cu–Cu in Al, but by 0.08 (48%) for Ti–O in Al, whose greatest fell by 0.06 (60%). So one of under about 0.1 eV may be the cell's, even where the methods agree. Relaxing at the coarser settings can leave 0.02 eV, which is 20% of a weak binding of 0.1 eV. In five cases, denser meshes moved r²SCAN's by up to 0.024 eV (at most 14% of a case's largest), and the other two methods', with the shared correction, by up to 0.04 (at most 42%). In two, a higher cutoff with harder datasets moved them by up to 0.008 eV (5%). Those tests moved a lone guest's relaxation volume by up to 1.3 Å³ (20%). A harder search with the same potential, from another seed, found no lower pair in 6 of 6 cases. All these tests were in Al or Cu, but for one of the self-consistent mesh in Mo. Halving the smearing moves a binding energy by 0.005 eV on average (5% of a weak one), and by up to 0.025. No second code has repeated these values.", "host's_volume_per_atom_Å³": {"r²SCAN": 11.9, "PBEsol": 11.84, "RPBE": 12.47}, "lone_guests_in_r²SCAN": {"H": {"site": "between the sites", "other_sites_tried_eV_above_it": {"off-centre in a vacancy of Ni": 0.86, "off-centre in a vacancy of Si": 0.28}, "neighbours_Å": "1 Ni at 1.67, 2 Ni at 1.74, 1 Si at 1.91, 1 Si at 1.99", "Bader_charge": -0.27, "relaxation_volume_Å³": 3.1, "principal_elastic_dipoles_eV": [2.1, 4.0, 4.8]}, "O": {"site": "off-centre in a vacancy of Ni", "other_sites_tried_eV_above_it": {"off-centre in a vacancy of Si": 1.65, "between the sites": 0.95}, "neighbours_Å": "1 Si at 1.74, 2 Si at 1.80", "off_its_site_Å": 1.14, "Bader_charge": -1.73, "relaxation_volume_Å³": 2.4, "principal_elastic_dipoles_eV": [-4.1, 2.2, 7.2]}}, "pairs": [{"distance_Å": 2.02, "binding_energy_eV": {"r²SCAN": 0.447, "PBEsol": 0.369, "RPBE": 0.394}, "of_which_the_corrections_eV": {"for_images": -0.01, "to_the_densest_mesh": -0.002}, "r²SCAN": {"shared_neighbours": 0, "change_in_relaxation_volume_Å³": -0.2, "host's_largest_move_Å": 0.37, "H": {"neighbours_Å": "1 Ni at 1.54, 1 Si at 1.79, 1 Si at 1.86", "Bader_charge": -0.4}, "O": {"neighbours_Å": "1 Si at 1.74, 2 Si at 1.79", "off_its_site_Å": 1.22, "Bader_charge": -1.73}}}, {"distance_Å": 2.32, "binding_energy_eV": {"r²SCAN": 0.357, "PBEsol": 0.297, "RPBE": 0.319}, "of_which_the_corrections_eV": {"for_images": -0.005, "to_the_densest_mesh": -0.001}, "r²SCAN": {"shared_neighbours": 0, "change_in_relaxation_volume_Å³": 0.0, "host's_largest_move_Å": 0.31, "H": {"neighbours_Å": "1 Ni at 1.61, 1 Ni at 1.67, 1 Si at 1.80", "Bader_charge": -0.37}, "O": {"neighbours_Å": "1 Si at 1.74, 1 Si at 1.80, 1 Si at 1.81", "off_its_site_Å": 1.14, "Bader_charge": -1.72}}}, {"distance_Å": 2.32, "binding_energy_eV": {"r²SCAN": 0.422, "PBEsol": 0.356, "RPBE": 0.379}, "of_which_the_corrections_eV": {"for_images": -0.009, "to_the_densest_mesh": -0.003}, "r²SCAN": {"shared_neighbours": 0, "change_in_relaxation_volume_Å³": -0.8, "host's_largest_move_Å": 0.3, "H": {"neighbours_Å": "1 Ni at 1.57, 1 Si at 1.70", "Bader_charge": -0.41}, "O": {"neighbours_Å": "1 Si at 1.74, 2 Si at 1.80", "off_its_site_Å": 1.13, "Bader_charge": -1.73}}}, {"distance_Å": 2.53, "binding_energy_eV": {"r²SCAN": 0.461, "PBEsol": 0.398, "RPBE": 0.413}, "of_which_the_corrections_eV": {"for_images": -0.003, "to_the_densest_mesh": -0.001}, "r²SCAN": {"shared_neighbours": 0, "change_in_relaxation_volume_Å³": -1.0, "host's_largest_move_Å": 0.29, "H": {"neighbours_Å": "1 Si at 1.70, 2 Ni at 1.77", "Bader_charge": -0.42}, "O": {"neighbours_Å": "1 Si at 1.74, 2 Si at 1.80", "off_its_site_Å": 1.12, "Bader_charge": -1.73}}}, {"distance_Å": 2.68, "binding_energy_eV": {"r²SCAN": 0.029, "PBEsol": 0.031, "RPBE": 0.025}, "of_which_the_corrections_eV": {"for_images": 0.0, "to_the_densest_mesh": -0.002}, "r²SCAN": {"shared_neighbours": 0, "change_in_relaxation_volume_Å³": -0.2, "host's_largest_move_Å": 0.29, "H": {"neighbours_Å": "1 Ni at 1.68, 2 Ni at 1.73, 1 Si at 1.90", "Bader_charge": -0.27}, "O": {"neighbours_Å": "1 Si at 1.74, 2 Si at 1.80", "off_its_site_Å": 1.15, "Bader_charge": -1.73}}}, {"distance_Å": 4.38, "binding_energy_eV": {"r²SCAN": 0.027, "PBEsol": 0.026, "RPBE": 0.022}, "of_which_the_corrections_eV": {"for_images": -0.001, "to_the_densest_mesh": -0.002}, "r²SCAN": {"shared_neighbours": 0, "change_in_relaxation_volume_Å³": -0.2, "host's_largest_move_Å": 0.32, "H": {"neighbours_Å": "1 Ni at 1.69, 1 Ni at 1.72, 1 Ni at 1.74, 1 Si at 1.89, 1 Si at 1.99", "Bader_charge": -0.28}, "O": {"neighbours_Å": "1 Si at 1.73, 1 Si at 1.79, 1 Si at 1.80", "off_its_site_Å": 1.15, "Bader_charge": -1.74}}}], "greatest_binding_energy_of_these_eV": {"r²SCAN": 0.461, "PBEsol": 0.398, "RPBE": 0.413}, "the_methods'_agreement": {"the_closest_form": "attracts in r²SCAN, PBEsol and RPBE", "each_method's_lowest_form": "attracts in r²SCAN, PBEsol and RPBE", "methods_that_prefer_another_form_than_r²SCAN's_by_over_0.02_eV": "none"}, "pairing_constant": {"about": "The number of pairs over the product of the lone guests' numbers, all three counted per host atom, in a dilute solution at equilibrium. It's summed over the listed forms that bind, each by its number of orientations, and has no vibrational or magnetic entropy, so it's good only to an order of magnitude at best. It's less sure where a lone guest rattles on its site, as F does in Cu, whose 24 orientations could as well count as one. The guests may not move fast enough to reach it.", "log10_at_100_°C": {"r²SCAN": 6.9, "PBEsol": 6.0, "RPBE": 6.3}, "log10_at_400_°C": {"r²SCAN": 4.2, "PBEsol": 3.7, "RPBE": 3.9}}, "atoms_near_r²SCAN's_lowest_pair_Å": "H 0.00 0.00 0.00; O -0.02 0.00 -2.53; Si 1.70 0.00 0.02; Si -1.17 0.00 -3.83; Ni -0.05 1.63 0.69; Ni -0.05 -1.63 0.69; Si 0.90 1.54 -2.64; Si 0.90 -1.54 -2.64; Si -1.03 0.00 2.02; Si -1.77 1.67 -0.83; Si -1.77 -1.67 -0.83; Ni 2.63 0.00 -2.07; Ni -2.78 0.00 -2.09; Ni -0.03 1.70 -4.92; Ni -0.03 -1.70 -4.92; Ni 2.52 1.66 1.37; Ni 2.52 -1.66 1.37; Si 1.56 0.00 -5.47; Ni -2.57 1.68 1.37; Ni -2.57 -1.68 1.37; Ni -0.10 3.20 -1.42; Ni -0.10 -3.20 -1.42", "doubts": ["Some of these results are doubtful; see the notes after them."], "notes_on_the_results": {"doubts": ["Alone, O is in effect an interstitial bound to a vacancy, so part of a binding may be to the vacancy."]}, "run_times": ["a reference's energy against its size, by r²SCAN in VASP, 3 runs (4 to 8 atoms): 200 to 847 s each on 32 vCPUs (AMD EPYC).", "a reference's energy against its size, by PBEsol in VASP (8 atoms): 581 s on 32 vCPUs (AMD EPYC).", "a reference's energy against its size, by RPBE in VASP (8 atoms): 678 s on 32 vCPUs (AMD EPYC).", "a relaxation by r²SCAN at the quick settings, in VASP, 30 runs (96 to 97 atoms): 3,004 to 16,402 s each on 32 vCPUs (AMD EPYC, Intel Xeon).", "the strained host, for its stiffness, by r²SCAN in VASP, 6 runs (8 atoms): 1,081 to 1,292 s each on 32 vCPUs (AMD EPYC).", "tests of the perfect cell for a distortion and a moment, by r²SCAN in VASP (96 atoms): 10,578 s on 32 vCPUs (AMD EPYC).", "a single point by r²SCAN at the final settings, and on a denser mesh with its density held, in VASP, 15 runs (96 to 97 atoms): 3,361 to 16,614 s each on 32 vCPUs (AMD EPYC, Intel Xeon).", "a search with the learned potential PET-MAD, 13 runs: 50 to 243 s each on 8 vCPUs (AMD EPYC, Intel Xeon).", "a single point by PBEsol at the final settings, in VASP, 9 runs (96 to 97 atoms): 637 to 2,663 s each on 32 vCPUs (AMD EPYC, Intel Xeon).", "a single point by RPBE at the final settings, in VASP, 9 runs (96 to 97 atoms): 925 to 3,597 s each on 32 vCPUs (AMD EPYC, Intel Xeon)."]}